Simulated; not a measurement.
{"series": "Pairs of Si on a site of C with a defect on a site of C in diamond, at the charge 0", "what_changes": "the partner", "about": "These values are gathered from the members' own records, and the series may have further members that aren't given here. A pair of members is compared in the methods that have both. The methods disagree on it if two put it in opposite orders, each by more than any stated margin, and it's otherwise too close to tell if one is within that margin. Signs are counted likewise. A percentage is null where the mean size is within the margin. Agreement between methods doesn't show that they're right.", "quantities": [{"quantity": "the relaxation volume, in Å³", "methods_and_checks": ["Plane-wave PAW DFT, from supercells' stresses, with each method on its own lattice. Against measurements, and as a share of their mean size, HSE06 missed the volumes of 12 dopants in Si, Ge, GaAs and diamond by 20% on average, the pressure shifts of 16 levels in Si, Ge, GaAs and InP by 19%, and the traceless dipoles of 6 defects in Si and diamond by 26%, with every clear sign right. Most of those levels' shifts are largely the band's own. No other host was checked, and so no oxide or nitride."], "members": [{"member": "Al on a site of C", "note": "In the search this pair lay above its separated parts at every Fermi level, so it isn't bound, and would last only while they can't move.", "HSE06": 17.6, "DD-r²SCAN": 17.6, "r²SCAN": 18.0}, {"member": "B on a site of C", "HSE06": 10.2, "DD-r²SCAN": 10.3, "r²SCAN": 10.5}, {"member": "Be on a site of C", "HSE06": 8.6, "DD-r²SCAN": 8.6, "r²SCAN": 8.9}, {"member": "Mg on a site of C", "HSE06": 15.0, "DD-r²SCAN": 15.1, "r²SCAN": 15.5}, {"member": "N on a site of C", "HSE06": 10.1, "DD-r²SCAN": 10.2, "r²SCAN": 10.4}, {"member": "a vacancy of C", "HSE06": 3.2, "DD-r²SCAN": 3.4, "r²SCAN": 3.2}], "agreement": {"margin": 0.7, "all methods": {"on_each_member's_sign": {"agree": 6, "disagree": 0}, "on_each_pair's_order": {"agree": 14, "disagree": 0, "too_close_to_tell": 1}}, "DD-r²SCAN against HSE06": {"on_each_member's_sign": {"agree": 6, "disagree": 0}, "on_each_pair's_order": {"agree": 14, "disagree": 0, "too_close_to_tell": 1}, "mean_difference": 0.0833, "mean_absolute_difference_as_percent_of_the_mean_size": 0.8, "mean_absolute_difference_in_changes_between_members_as_percent_of_their_mean_size": 1.4}, "r²SCAN against HSE06": {"on_each_member's_sign": {"agree": 6, "disagree": 0}, "on_each_pair's_order": {"agree": 14, "disagree": 0, "too_close_to_tell": 1}, "mean_difference": 0.3, "mean_absolute_difference_as_percent_of_the_mean_size": 2.8, "mean_absolute_difference_in_changes_between_members_as_percent_of_their_mean_size": 3.1}}}]}